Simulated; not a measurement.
{"formula": "RaAtBr", "space_group": "Pnma", "property": "relaxed structure and formation energy", "method": {"name": "r²SCAN+rVV10", "program": "our DFT code", "known_error": "On compounds with a large volume per atom in our tests, it missed measured formation enthalpies by 0.06 eV per atom and volumes by 1.7% on average."}, "notes": ["A learned potential took the relaxation's first steps, and DFT finished it. No distortion of lower symmetry was looked for, except any that an order of spins or orbitals brings, so the crystal may be unstable against one.", "The values with spin–orbit coupling rest on a further run, with no atom moved. All the others leave it out. In our tests on six compounds, our DFT code and VASP differed by 0.01 eV per atom on average in the coupling's effect on the formation energy.", "The hull is built from a list of measured and predicted phases of these elements, in the same method. Most of those were relaxed by a learned potential and then loosely by DFT, which in a few left the potential's cell as it was.", "The formation energy is relative to bcc Ra, solid At₂ (a calculated form, as the solid has never been made) and solid Br₂.", "Our list of phases has no other structure of this formula, so none was compared.", "Nearly all the compounds of At and Ra from which the hull is built are copies of like elements' compounds, so a missing competing phase is likelier than usual.", "Spin–orbit coupling, left out unless a result names it, is strong in At. In our r²SCAN tests it raised four astatides' formation energies by 0.2 eV per At atom, lowered KAtF₄'s by as much, and narrowed the astatides' gaps by up to 0.9 eV.", "The gap in r²SCAN+rVV10 is typically 20 to 30% too narrow, by our tests.", "With spin–orbit coupling a gap in r²SCAN+rVV10 is usually too narrow, so it needn't be nearer the real one than the gap without."], "values": {"formation_energy_eV_per_atom": -2.2, "energy_above_hull_meV_per_atom": 0, "band_gap_eV": 3.73, "gap_is_direct": true, "least_direct_gap_eV": 3.73, "density_g_per_cm3": 6.99, "volume_Å3_per_atom": 40.88, "magnetic_order": "none", "formation_energy_with_spin_orbit_eV_per_atom": -2.124, "band_gap_with_spin_orbit_eV": 3.02, "least_direct_gap_with_spin_orbit_eV": 3.02, "dimensions_of_bonding": 3, "is_polar": false, "nearest_neighbours_Å": {"Ra–Br": 3.36, "Ra–At": 3.77}, "neighbours": {"Ra": "4 Br (2 at 3.36, 1 at 3.38 and 1 at 3.41 Å) and 5 At (1 at 3.77, 2 at 3.82 and 2 at 3.83 Å)", "At": "5 Ra (1 at 3.77, 2 at 3.82 and 2 at 3.83 Å)", "Br": "4 Ra (2 at 3.36, 1 at 3.38 and 1 at 3.41 Å)"}, "lowest_mixture_of_other_formulas": [{"formula": "Ra7At2Br12", "space_group": "P-6", "share_of_atoms": 0.583, "formation_energy_eV_per_atom": -2.409, "structure_is_by_analogy": true}, {"formula": "RaAt2", "space_group": "P-62m", "share_of_atoms": 0.417, "formation_energy_eV_per_atom": -1.79, "structure_is_by_analogy": true}], "energy_above_that_mixture_meV_per_atom": -49}, "structure": {"cell": {"a": 9.014, "b": 5.27, "c": 10.327}, "sites": [["Ra", "4c", 0.2246, 0.25, 0.1231], ["At", "4c", 0.4737, 0.25, 0.8292], ["Br", "4c", 0.3552, 0.25, 0.4332]], "relaxed_in": "r²SCAN+rVV10", "before_relaxation": {"source": "a guess, made by putting other elements into another crystal's structure, with its cell estimated from like compounds, by learned potentials and a fit to DFT's volumes", "space_group": "Pnma", "cell": {"a": 9.064, "b": 5.704, "c": 9.847}, "sites": [["Ra", "4c", 0.2116, 0.25, 0.1068], ["At", "4c", 0.4926, 0.25, 0.817], ["Br", "4c", 0.3433, 0.25, 0.4276]]}}, "notes_on_the_results": {"notes": ["Through its 4 Br, Ra shares edges with 2 Ra, and corners with 8 Ra (Ra–Br–Ra 100 to 118°). That count leaves out At.", "The relaxed crystal is itself among the listed phases, one built by analogy with a form of BaIBr.", "Astatine and radium have no stable isotopes, so this crystal is radioactive.", "No moments survive from a start with parallel spins.", "The band gap is direct, at Γ."]}, "run_times": {"relaxation_and_ground_state": ["The learned potential PET-MAD, first guess at the structure, which DFT may not use (12 atoms): 14 s on 4 vCPUs (Intel Xeon).", "Our DFT code, r²SCAN+rVV10 single point, 2 runs (12 atoms): 34 s (16 k-points) and 2.3 min (24 k-points, spin-polarised) on 4 vCPUs (Intel Xeon).", "Our DFT code, r²SCAN+rVV10 relaxation, 3 runs (12 atoms): from 34 s (24 k-points, 2 steps) to 5.3 min (24 k-points, 23 steps) on 16 vCPUs (Intel Xeon), summing to 6.5 min.", "Our DFT code, r²SCAN+rVV10 single point with band energies (12 atoms, 24 k-points, bands at 58 k-points): 12 s on 16 vCPUs (AMD EPYC).", "Our DFT code, r²SCAN+rVV10 single point with band energies (12 atoms, 24 k-points, bands at 4 k-points): 39 s on 4 vCPUs (Intel Xeon).", "Our DFT code, r²SCAN+rVV10+SOC single point with band energies, 2 runs (12 atoms, 16 k-points): 2.0 min (bands at 12 k-points) and 12 min (with a search for the band edges over many further k-points) on 16 vCPUs (Intel Xeon).", "Together these used 5.9 vCPU-hours."]}}